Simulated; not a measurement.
{"material": "Pnnm RuAs₂(101) on F-43m ScAuSn(100)", "family": "junctions of semiconductors and insulators", "design": {"substrate": "ScAuSn", "film": "RuAs2", "fit": 1}, "method": "One abrupt interface between two stoichiometric slabs in vacuum, at 0 K, with the film strained to the substrate. Indices are on the axes of each space group's standard setting. Each crystal was relaxed beforehand in r²SCAN+rVV10 in VASP. The learned potential PET-MAD ranked its faces and endings, and with D3 chose the arrangement, and but for magnetic metals and some other magnets set the film's thinning and inner displacements and each slab's far face, which DFT holds as they are. r²SCAN+rVV10 in our DFT code (PAW, 480 eV, dipole correction) relaxed up to 6 Å on each side of the interface, and the same atoms of each slab alone, for up to three pairs of endings. The values are those of the pair with the highest work of separation less the cost of its two cuts, which is the potential's less what the bare slabs gain in DFT. Band edges are those of the unstrained bulk crystals in HSE06, plus any spin–orbit shift from r²SCAN in VASP, lined up by the atoms' potentials in each slab's middle, and followed to the interface along any field there.", "check_against_measurements": {"summary": "The valence offsets were compared with published measurements on 103 pairs, whatever face was measured, and the conduction offsets on 40, many of them derived from measured gaps. They were 0.91 and 0.93 eV off (root mean square). Half of the valence offsets were within 0.38 eV, but 19 missed by over 1 eV, and the worst by 3.9 eV. Sorted afterwards, those with a face that is said to be made neutral by a partly filled plane, or with a warning of a field, did no better than predicting no change, and those with a gap of over 6 eV were about 1.2 eV off. The work and the dipole are unchecked. About a fifth of the library was added after this comparison: most of its magnets, ordered alloys and semimetals, every crystal of over 24 atoms, and those with Pr, Nd or a noble gas.", "properties": {"valence offset": {"bar": "missed, with a mean error in a change of 0.92 eV, against a bar of 0.35 and 1.76 for predicting no change", "least_change_taken_as_resolved": "0.95 eV"}, "conduction offset": {"bar": "missed, with a mean error in a change of 0.70 eV, against a bar of 0.35 and 1.42 for predicting no change", "least_change_taken_as_resolved": "0.95 eV"}}}, "known_limit": "Our DFT code often warns that a k-mesh, which is shifted off Γ, lacks the crystal's symmetry. For 107 bulk crystals with that warning, the HSE06 gaps were within 0.1 eV of VASP's. Its effect on the slabs is untested.", "warnings": ["Nothing tests how far the two crystals would react in time, or whether this interface could be grown. Other faces, endings or oxygen contents can give very different values."], "caution": "Some of these results are doubtful; see the notes after them.", "substrate": {"formula": "ScAuSn", "space_group": "F-43m", "lattice_lengths_A": [6.45, 6.45, 6.45], "face": "(100)", "cells_in_the_ending": 2, "outer_planes_before_relaxing": "Au, Sc₂Sn₂ at 1.6 Å", "on_the_relaxed_bare_face": "each element's outermost atom lies at a depth of 0.0 Å for Au, 1.0 Å for Sn and 1.2 Å for Sc", "hse06_gap_eV": 0.16, "r2scan_rvv10_gap_without_spin_orbit_coupling_eV": 0.22, "spin_orbit_coupling_included": true, "bare_ionisation_energy_eV": 3.95, "bare_electron_affinity_eV": 3.8}, "film": {"formula": "RuAs2", "space_group": "Pnnm", "lattice_lengths_A": [5.427, 6.193, 2.992], "face": "(101)", "cells_in_the_ending": 1, "outer_planes_before_relaxing": "As₂, Ru₂ at 0.4 Å, As₂ at 0.9 Å, As₂ at 2.6 Å", "on_the_relaxed_bare_face": "each element's outermost atom lies at a depth of 0.0 Å for As and 0.4 Å for Ru", "note": "The lattice lengths are the unstrained crystal's, and the bare levels the strained film's.", "hse06_gap_eV": 1.0, "r2scan_rvv10_gap_without_spin_orbit_coupling_eV": 0.62, "spin_orbit_coupling_included": true, "bare_ionisation_energy_eV": 5.38, "bare_electron_affinity_eV": 4.38}, "fit": "1 cell of RuAs₂(101) on 2 of ScAuSn(100), with [10-1] along [001], in 41.6 Å² and 96 atoms; the film is strained by +4.2% and +4.1% in the plane and −1.6% along its normal", "values": {"valence_offset_eV": -0.6, "conduction_offset_eV": 0.25, "work_of_separation_J_per_m2": 2.05, "shortest_distance_across_A": 2.53, "interface_dipole_eV": 0.83, "alignment": "straddling (type I), with the lower conduction edge in ScAuSn and the higher valence edge in ScAuSn"}, "standard_errors": {}, "definitions": {"valence_offset_eV": "The film's valence edge less the substrate's.", "conduction_offset_eV": "The film's conduction edge less the substrate's.", "work_of_separation_J_per_m2": "The energy to part the interface into two relaxed slabs, with the film still strained.", "shortest_distance_across_A": "The shortest distance between an atom of the substrate and one of the film.", "interface_dipole_eV": "How far joining raises the film's levels against the substrate's, from where a common vacuum level puts them."}, "search": ["the learned potential PET-MAD, with D3's dispersion, relaxed 32 placings, and has a work of separation of 2.24 J/m² for this one", "ScAuSn(100) is made neutral by a partly filled outer plane, and ends, before relaxing and in 2 cells of its face, in Au, Sc₂Sn₂ at 1.6 Å", "RuAs₂ ends, before relaxing and in one cell of its face, in As₂, Ru₂ at 0.4 Å, As₂ at 0.9 Å, As₂ at 2.6 Å"], "other_endings": [], "bonding": "shortest distance across 2.53 Å (As–Au, the film's atom first); contacts within 1.17 times their covalent radii and 0.7 Å of both atoms' shortest: As–Au 4.8 per nm² at 2.53–2.75 Å, Ru–Sc 4.8 per nm² at 2.73–2.75 Å, Ru–Au 4.8 per nm² at 2.88 Å, As–Sn 4.8 per nm² at 2.91–2.98 Å, As–Sc 4.8 per nm² at 3.06 Å", "structure": {"cell_A": [[4.561, 4.561, 0.0], [-4.561, 4.561, 0.0], [0.0, 0.0, 57.6]], "symbols": "Au Sc Sn Sc Sn Au Au Sc Sn Sc Sn Au Au Sc Sn Sc Sn Au Au Sc Sn Sc Sn Au Au Sc Sn Sc Sn Au Au Sc Sn Sc Sn Au Au Sc Sn Sc Sn Au As As Ru Ru As As As As Ru Ru As As As As Ru Ru As As As As Ru Ru As As As As Ru Ru As As As As Ru Ru As As As As Ru Ru As As As As Ru Ru As As As As Ru Ru As As", "substrate_atoms": 42, "positions_from_the_learned_potential_A": [[-0.0, 2.28, 6.64], [0.0, 8.96, 7.89], [2.1, 6.84, 7.67], [0.0, 4.72, 7.9], [-2.1, 6.84, 7.67], [2.28, 4.56, 9.43], [-2.28, 4.56, 9.43], [-2.28, 6.84, 11.01], [0.0, 4.57, 11.04], [2.28, 6.84, 11.01], [0.0, 9.12, 11.04], [0.0, 2.28, 12.63], [0.0, 6.84, 12.63], [0.0, 0.0, 14.24], [-2.28, 2.28, 14.24], [0.0, 4.56, 14.24], [2.28, 2.28, 14.24], [2.28, 4.56, 15.85], [-2.28, 4.56, 15.85], [2.28, 2.28, 17.47], [-0.0, 4.56, 17.47], [2.28, 6.84, 17.47], [4.56, 4.56, 17.47], [0.0, 2.28, 19.08], [0.0, 6.84, 19.08], [0.0, 0.0, 20.69], [-2.28, 2.28, 20.69], [0.0, 4.56, 20.69], [2.28, 2.28, 20.69], [2.28, 4.56, 22.3], [-2.28, 4.56, 22.3], [2.28, 2.29, 23.87], [0.0, 4.56, 23.92], [2.27, 6.84, 23.87], [-0.0, 9.12, 23.93], [-0.0, 2.28, 25.49], [-0.05, 6.83, 25.51], [4.25, 4.55, 27.35], [2.26, 6.69, 26.97], [0.22, 4.48, 27.33], [-2.31, 6.74, 27.04], [-2.35, 4.42, 28.36], [0.37, 6.35, 50.96], [-2.91, 5.07, 50.96], [-0.56, 8.56, 50.55], [-0.7, 4.14, 50.55], [-1.67, 1.81, 50.41], [1.68, 3.03, 50.42], [-0.66, 5.26, 48.46], [-4.0, 4.04, 48.46], [2.81, 2.97, 48.08], [-1.73, 2.94, 48.08], [1.79, 5.25, 47.68], [0.55, 1.93, 47.68], [-1.71, 4.2, 45.94], [-0.5, 7.55, 45.94], [1.77, 1.91, 45.51], [1.78, 6.47, 45.51], [0.7, 4.18, 45.08], [-0.51, 0.84, 45.09], [-2.78, 3.14, 43.36], [-1.56, 6.49, 43.36], [0.71, 0.85, 42.93], [0.71, 5.41, 42.93], [-0.36, 3.12, 42.51], [2.98, 4.34, 42.51], [0.72, 6.64, 40.78], [-2.62, 5.43, 40.78], [4.21, 4.35, 40.35], [-0.35, 4.35, 40.35], [-1.42, 2.06, 39.93], [1.92, 3.28, 39.93], [-0.34, 5.58, 38.2], [-3.68, 4.37, 38.2], [3.15, 3.28, 37.78], [-1.41, 3.29, 37.78], [2.08, 5.56, 37.35], [0.86, 2.22, 37.35], [-1.4, 4.51, 35.62], [-0.19, 7.86, 35.62], [2.08, 2.22, 35.2], [2.09, 6.78, 35.2], [1.01, 4.49, 34.77], [-0.21, 1.15, 34.77], [-2.46, 3.46, 33.04], [-1.22, 6.82, 33.07], [1.05, 1.19, 32.65], [1.05, 5.74, 32.63], [-0.01, 3.45, 32.21], [3.31, 4.67, 32.2], [0.93, 6.89, 30.38], [-2.31, 5.77, 30.48], [-0.08, 0.09, 30.08], [-0.03, 4.61, 30.08], [-1.09, 2.33, 29.66], [2.24, 3.63, 29.51]], "relaxed_positions_A": [[-0.0, 2.28, 6.64], [0.0, 8.96, 7.89], [2.1, 6.84, 7.67], [0.0, 4.72, 7.9], [-2.1, 6.84, 7.67], [2.28, 4.56, 9.43], [-2.28, 4.56, 9.43], [-2.28, 6.84, 11.01], [0.0, 4.57, 11.04], [2.28, 6.84, 11.01], [0.0, 9.12, 11.04], [0.0, 2.28, 12.63], [0.0, 6.84, 12.63], [0.0, 0.0, 14.24], [-2.28, 2.28, 14.24], [0.0, 4.56, 14.24], [2.28, 2.28, 14.24], [2.28, 4.56, 15.85], [-2.28, 4.56, 15.85], [2.28, 2.28, 17.47], [0.0, 4.56, 17.47], [2.28, 6.84, 17.47], [4.56, 4.56, 17.47], [0.0, 2.28, 19.08], [0.0, 6.84, 19.08], [0.0, 0.0, 20.69], [-2.28, 2.28, 20.69], [0.0, 4.56, 20.69], [2.28, 2.28, 20.69], [2.28, 4.56, 22.3], [-2.28, 4.56, 22.3], [2.28, 2.28, 23.88], [-0.0, 4.55, 23.93], [2.27, 6.83, 23.89], [0.0, 9.11, 23.94], [0.02, 2.27, 25.5], [-0.05, 6.82, 25.53], [4.23, 4.52, 27.38], [2.27, 6.75, 26.96], [0.23, 4.49, 27.36], [-2.31, 6.71, 27.05], [-2.35, 4.44, 28.4], [0.39, 6.41, 51.0], [-2.89, 5.12, 51.0], [-0.54, 8.61, 50.59], [-0.68, 4.19, 50.59], [-1.65, 1.86, 50.45], [1.69, 3.09, 50.46], [-0.65, 5.31, 48.5], [-3.99, 4.09, 48.5], [2.82, 3.02, 48.12], [-1.71, 3.0, 48.12], [1.81, 5.3, 47.72], [0.56, 1.98, 47.72], [-1.7, 4.26, 45.98], [-0.48, 7.61, 45.98], [1.79, 1.97, 45.55], [1.79, 6.53, 45.55], [0.72, 4.24, 45.12], [-0.5, 0.9, 45.13], [-2.76, 3.2, 43.4], [-1.54, 6.55, 43.4], [0.73, 0.9, 42.97], [0.73, 5.47, 42.97], [-0.35, 3.17, 42.55], [3.0, 4.4, 42.55], [0.74, 6.69, 40.82], [-2.61, 5.48, 40.82], [4.22, 4.4, 40.39], [-0.34, 4.4, 40.39], [-1.41, 2.11, 39.97], [1.94, 3.33, 39.97], [-0.33, 5.63, 38.24], [-3.67, 4.42, 38.24], [3.16, 3.34, 37.82], [-1.4, 3.34, 37.82], [2.09, 5.61, 37.39], [0.87, 2.27, 37.39], [-1.39, 4.57, 35.66], [-0.17, 7.92, 35.66], [2.1, 2.28, 35.24], [2.1, 6.84, 35.24], [1.03, 4.55, 34.81], [-0.19, 1.21, 34.81], [-2.47, 3.48, 33.06], [-1.23, 6.84, 33.1], [1.04, 1.23, 32.68], [1.04, 5.78, 32.67], [-0.02, 3.48, 32.25], [3.31, 4.71, 32.25], [0.89, 6.9, 30.39], [-2.33, 5.81, 30.52], [-0.1, 0.13, 30.1], [-0.03, 4.65, 30.1], [-1.13, 2.35, 29.71], [2.22, 3.67, 29.53]], "largest_force_eV_per_A": 0.029}, "notes_on_the_results": {"warnings": ["The slab of ScAuSn carries a field, by which its levels are put 0.17 eV higher at the interface than in its middle. The values are less sure for that.", "Alone, the slab of ScAuSn has states deep in its gap, as a face that isn't fully reconstructed does. Its bare levels, the dipole and the work may therefore be far from a real surface's, and so may the line-up where the crystals hardly bond.", "Alone, the slab of RuAs₂ has states deep in its gap, as a face that isn't fully reconstructed does. Its bare levels, the dipole and the work may therefore be far from a real surface's, and so may the line-up where the crystals hardly bond.", "The joined cell has next to no gap in r²SCAN, so the offsets depend on how the states there are filled."]}, "run_times": ["structure search with the learned potential PET-MAD and D3 (96 atoms): 143 s on 16 vCPUs (AMD EPYC).", "r²SCAN+rVV10 potentials and edges of a bulk crystal in our DFT code, 2 runs (3 to 6 atoms): 4 to 9 s each on 16 vCPUs (AMD EPYC).", "HSE06 band edges of a bulk crystal in our DFT code, 2 runs (3 to 6 atoms): 8 to 10 s each on 16 vCPUs (AMD EPYC).", "r²SCAN+rVV10 relaxation of a slab in our DFT code, 3 runs (42 to 96 atoms): 91 to 901 s each on 16 vCPUs (Intel Xeon).", "r²SCAN+rVV10 single point of a slab in our DFT code, 3 runs (42 to 96 atoms): 36 to 291 s each on 16 vCPUs (Intel Xeon)."]}